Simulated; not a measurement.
{"title": "Electromigration through the bulk of Mo5Si3: activation energies and diffusion coefficients", "crystal": {"formula": "Mo5Si3", "structure": "W5Si3 type", "space group": "I4/mcm (140)", "r²SCAN conventional cell's edges in Å, and its angles": [9.641, 9.641, 4.894, 90.0, 90.0, 90.0]}, "method": "Plane-wave PAW DFT in our DFT code, in a periodic cell of 128 sites, at the perfect crystal's lattice at 0 K, with no spin–orbit coupling or zero-point energy. The learned potential PET-MAD proposed the starting structures, and gives none of the values. Structures and vibrations are r²SCAN's, without spin, with 0.25 eV of Gaussian smearing and k-points about 0.23 Å⁻¹ apart. Energies are single points on an interpolated mesh that is three times as fine, extrapolated from 0.15 eV of smearing to none, each with a search for lower electronic and magnetic states at 0.33 Å⁻¹. PBEsol and RPBE take those structures, scaled to their own volumes of the crystal. The smooth cutoff's middle is 450 eV in r²SCAN and 360 eV in the others. Each energy is corrected to zero pressure, by r²SCAN's stress and bulk modulus. Saddles are from climbing-image elastic bands, and each carrier counts only the lowest routes that were found.", "lab_check": "This method missed its lab check. The main method differed from the measured values of 12 energies of vacancies' formation and migration by 12% on average; 5 elements' activation energies of self-diffusion by 3% on average; 5 elements' diffusion coefficients at high temperatures by a factor of 6.9 on average (all too low); 7 tracers' activation energies in compounds by 27% on average (5 too high); and 4 tracers' diffusion coefficients in compounds by a factor of 110 on average (all too low). Those are in Al, Co, Cu, Mo, MoSi2, Ni2Si, Ni3Al, NiAl, TiAl and W, and we found no firm value for Ru, Rh or Ir. Only the compounds' tracers were outside our limits. Compounds were taken as exactly stoichiometric, though a slight excess of one element can move their energies by more than these misses.", "our_tests": "In r²SCAN, in five or six crystals of high symmetry, cells of over twice the size moved 24 single defects' formation energies by 2% on average (0.13 eV at most), and 10 vacancies' barriers by 2% (0.08 eV). One of those cells' 9 searches for an interstitial missed its lowest form, by 0.2 eV. Denser k-points moved such energies by under 1% on average, and prefactors by up to threefold. A second search, on another potential, repeated 20 of 20 defects' barriers, and VASP's single points differed on 13 by under 1% on average (0.04 eV at most). A search can still miss a lower form or route. ", "about": "A current moves atoms by biasing their diffusion, and this gives that diffusion through the bulk, from the listed carriers alone. Their walks' count of parallel paths can be threefold off. A narrow line's surfaces and boundaries are usually faster. An activation energy is the slope of an Arrhenius plot at 300 °C, and includes the carrier's formation. An element's D is its drift speed under a unit force on its atoms, times kT. It counts only net transport. Cycles that swap like atoms add nothing to it, so a tracer can diffuse many times faster, with a lower activation energy. The faster element's drift first changes the composition, while a void needs whole formula units to leave, whose D is that with the composition kept. The divacancy has one vacancy of each element, and an antisite's vacancy is on the sites that the antisite has joined. Defects are dilute and in equilibrium, which a real film may be far from at 400 °C or less. All methods take their entropies from r²SCAN's classical harmonic vibrations, with any under 1.0 THz raised to that, and with an even thermal expansion to first order. Electrons' and spins' entropies are left out. A compound's formation energies are effective ones: the slope of the Arrhenius plot of a defect's number at 300 °C, at a fixed composition, which is about zero for the defect that holds an excess. An excess of either element is held in solution, though a real crystal may shed it as another phase. The temperatures stand for a working chip, an accelerated test and the hottest step in making its wiring, at zero pressure. The current's force isn't calculated here.", "carriers that rest as other defects, in r²SCAN": {"Mo interstitial": "Mo on Si's site and Si interstitial"}, "by composition": {"stoichiometric": {"in the basal plane": {"each carrier's activation energy at its limiting saddle, eV": {"Mo vacancy": {"r²SCAN": 5.68, "PBEsol": 5.73, "RPBE": 5.28}, "Si vacancy": {"r²SCAN": 7.27, "PBEsol": 7.41, "RPBE": 6.67}, "Mo antisite with a vacancy": {"r²SCAN": 6.76, "PBEsol": 7.05, "RPBE": 6.14}, "Si antisite with a vacancy": {"r²SCAN": 7.18, "PBEsol": 6.74, "RPBE": 6.6}, "divacancy": {"r²SCAN": 5.64, "PBEsol": 5.65, "RPBE": 5.12}, "Mo interstitial": {"r²SCAN": 6.88, "PBEsol": 6.83, "RPBE": 6.39}, "Si interstitial": {"r²SCAN": 6.32, "PBEsol": 6.08, "RPBE": 5.86}}, "Mo": {"set mainly, in r²SCAN at 300 °C, by the": "Mo vacancy", "shares in that control, as d ln D / d ln(the carrier's rate)": {"Mo vacancy": 0.58, "divacancy": 0.42}, "activation energy, eV": {"r²SCAN": 5.66, "PBEsol": 5.66, "RPBE": 5.15, "spread": "0.52 eV, or 9% of their mean size"}, "r²SCAN prefactor, cm²/s": 7.0, "r²SCAN activation volume, in atoms' volumes": 1.25, "log10 of D, in cm²/s": {"100 °C": {"r²SCAN": -75.6, "PBEsol": -75.9, "RPBE": -69.1, "spread": 6.8}, "300 °C": {"r²SCAN": -48.9, "PBEsol": -49.3, "RPBE": -44.9, "spread": 4.4}, "400 °C": {"r²SCAN": -41.5, "PBEsol": -41.9, "RPBE": -38.1, "spread": 3.8}}}, "Si": {"set mainly, in r²SCAN at 300 °C, by the": "divacancy", "activation energy, eV": {"r²SCAN": 5.63, "PBEsol": 5.66, "RPBE": 5.12, "spread": "0.54 eV, or 10% of their mean size"}, "r²SCAN prefactor, cm²/s": 3.0, "r²SCAN activation volume, in atoms' volumes": 1.35, "log10 of D, in cm²/s": {"100 °C": {"r²SCAN": -75.6, "PBEsol": -75.7, "RPBE": -68.8, "spread": 6.9}, "300 °C": {"r²SCAN": -49.1, "PBEsol": -49.1, "RPBE": -44.7, "spread": 4.4}, "400 °C": {"r²SCAN": -41.7, "PBEsol": -41.7, "RPBE": -38.0, "spread": 3.7}}}, "whole formula units": {"set mainly, in r²SCAN at 300 °C, by the": "divacancy", "activation energy, eV": {"r²SCAN": 5.64, "PBEsol": 5.71, "RPBE": 5.23, "spread": "0.48 eV, or 9% of their mean size"}, "r²SCAN prefactor, cm²/s": 7.0, "r²SCAN activation volume, in atoms' volumes": 1.31, "log10 of D, in cm²/s": {"100 °C": {"r²SCAN": -75.4, "PBEsol": -76.3, "RPBE": -69.6, "spread": 6.7}, "300 °C": {"r²SCAN": -48.8, "PBEsol": -49.3, "RPBE": -44.8, "spread": 4.5}, "400 °C": {"r²SCAN": -41.4, "PBEsol": -41.8, "RPBE": -38.0, "spread": 3.8}}}}, "along c": {"each carrier's activation energy at its limiting saddle, eV": {"Mo vacancy": {"r²SCAN": 3.24, "PBEsol": 3.21, "RPBE": 2.95}, "Si vacancy": {"r²SCAN": 2.51, "PBEsol": 2.6, "RPBE": 2.17}, "Mo antisite with a vacancy": {"r²SCAN": 6.31, "PBEsol": 6.73, "RPBE": 5.74}, "Si antisite with a vacancy": {"r²SCAN": 5.56, "PBEsol": 5.12, "RPBE": 5.09}, "divacancy": {"r²SCAN": 4.67, "PBEsol": 4.79, "RPBE": 4.19}, "Mo interstitial": {"r²SCAN": 7.08, "PBEsol": 7.02, "RPBE": 6.54}, "Si interstitial": {"r²SCAN": 5.17, "PBEsol": 4.95, "RPBE": 4.86}}, "Mo": {"set mainly, in r²SCAN at 300 °C, by the": "Mo vacancy", "activation energy, eV": {"r²SCAN": 3.24, "PBEsol": 3.21, "RPBE": 2.95, "spread": "0.28 eV, or 9% of their mean size"}, "r²SCAN prefactor, cm²/s": 0.1, "r²SCAN activation volume, in atoms' volumes": 0.43, "log10 of D, in cm²/s": {"100 °C": {"r²SCAN": -44.7, "PBEsol": -44.9, "RPBE": -40.8, "spread": 4.1}, "300 °C": {"r²SCAN": -29.4, "PBEsol": -29.7, "RPBE": -26.9, "spread": 2.8}, "400 °C": {"r²SCAN": -25.2, "PBEsol": -25.5, "RPBE": -23.1, "spread": 2.4}}}, "Si": {"set mainly, in r²SCAN at 300 °C, by the": "Si vacancy", "activation energy, eV": {"r²SCAN": 2.51, "PBEsol": 2.6, "RPBE": 2.17, "spread": "0.43 eV, or 18% of their mean size"}, "r²SCAN prefactor, cm²/s": 0.004, "r²SCAN activation volume, in atoms' volumes": 0.86, "log10 of D, in cm²/s": {"100 °C": {"r²SCAN": -36.2, "PBEsol": -36.4, "RPBE": -31.6, "spread": 4.8}, "300 °C": {"r²SCAN": -24.4, "PBEsol": -24.3, "RPBE": -21.5, "spread": 2.9}, "400 °C": {"r²SCAN": -21.1, "PBEsol": -20.9, "RPBE": -18.6, "spread": 2.5}}}, "whole formula units": {"set mainly, in r²SCAN at 300 °C, by the": "Mo vacancy", "activation energy, eV": {"r²SCAN": 3.24, "PBEsol": 3.21, "RPBE": 2.95, "spread": "0.28 eV, or 9% of their mean size"}, "r²SCAN prefactor, cm²/s": 0.2, "r²SCAN activation volume, in atoms' volumes": 0.43, "log10 of D, in cm²/s": {"100 °C": {"r²SCAN": -44.5, "PBEsol": -44.7, "RPBE": -40.6, "spread": 4.1}, "300 °C": {"r²SCAN": -29.2, "PBEsol": -29.5, "RPBE": -26.7, "spread": 2.8}, "400 °C": {"r²SCAN": -25.0, "PBEsol": -25.3, "RPBE": -22.9, "spread": 2.4}}}}}, "0.2 at.% more Mo": {"in the basal plane": {"each carrier's activation energy at its limiting saddle, eV": {"Mo vacancy": {"r²SCAN": 6.11, "PBEsol": 6.23, "RPBE": 5.66}, "Si vacancy": {"r²SCAN": 6.56, "PBEsol": 6.58, "RPBE": 6.04}, "Mo antisite with a vacancy": {"r²SCAN": 4.92, "PBEsol": 4.89, "RPBE": 4.5}, "Si antisite with a vacancy": {"r²SCAN": 8.74, "PBEsol": 8.57, "RPBE": 7.98}, "divacancy": {"r²SCAN": 5.35, "PBEsol": 5.32, "RPBE": 4.87}, "Mo interstitial": {"r²SCAN": 6.46, "PBEsol": 6.34, "RPBE": 6.01}, "Si interstitial": {"r²SCAN": 7.02, "PBEsol": 6.91, "RPBE": 6.49}}, "Mo": {"set mainly, in r²SCAN at 300 °C, by the": "Mo antisite with a vacancy", "activation energy, eV": {"r²SCAN": 5.05, "PBEsol": 4.98, "RPBE": 4.71, "spread": "0.34 eV, or 7% of their mean size"}, "r²SCAN prefactor, cm²/s": 0.003, "r²SCAN activation volume, in atoms' volumes": 0.9, "log10 of D, in cm²/s": {"100 °C": {"r²SCAN": -70.2, "PBEsol": -69.8, "RPBE": -64.6, "spread": 5.6}, "300 °C": {"r²SCAN": -46.9, "PBEsol": -46.7, "RPBE": -43.0, "spread": 3.9}, "400 °C": {"r²SCAN": -40.2, "PBEsol": -40.1, "RPBE": -36.8, "spread": 3.4}}}, "Si": {"set mainly, in r²SCAN at 300 °C, by the": "Mo antisite with a vacancy", "activation energy, eV": {"r²SCAN": 4.96, "PBEsol": 4.9, "RPBE": 4.59, "spread": "0.37 eV, or 8% of their mean size"}, "r²SCAN prefactor, cm²/s": 0.002, "r²SCAN activation volume, in atoms' volumes": 0.79, "log10 of D, in cm²/s": {"100 °C": {"r²SCAN": -69.4, "PBEsol": -69.0, "RPBE": -63.8, "spread": 5.6}, "300 °C": {"r²SCAN": -46.2, "PBEsol": -46.0, "RPBE": -42.5, "spread": 3.7}, "400 °C": {"r²SCAN": -39.7, "PBEsol": -39.5, "RPBE": -36.4, "spread": 3.3}}}, "whole formula units": {"set mainly, in r²SCAN at 300 °C, by the": "divacancy", "activation energy, eV": {"r²SCAN": 5.34, "PBEsol": 5.32, "RPBE": 4.85, "spread": "0.49 eV, or 9% of their mean size"}, "r²SCAN prefactor, cm²/s": 0.9, "r²SCAN activation volume, in atoms' volumes": 1.23, "log10 of D, in cm²/s": {"100 °C": {"r²SCAN": -72.3, "PBEsol": -72.1, "RPBE": -65.9, "spread": 6.4}, "300 °C": {"r²SCAN": -47.1, "PBEsol": -47.0, "RPBE": -42.9, "spread": 4.2}, "400 °C": {"r²SCAN": -40.1, "PBEsol": -40.1, "RPBE": -36.6, "spread": 3.5}}}}, "along c": {"each carrier's activation energy at its limiting saddle, eV": {"Mo vacancy": {"r²SCAN": 3.66, "PBEsol": 3.71, "RPBE": 3.33}, "Si vacancy": {"r²SCAN": 1.8, "PBEsol": 1.77, "RPBE": 1.54}, "Mo antisite with a vacancy": {"r²SCAN": 4.47, "PBEsol": 4.58, "RPBE": 4.1}, "Si antisite with a vacancy": {"r²SCAN": 7.12, "PBEsol": 6.94, "RPBE": 6.48}, "divacancy": {"r²SCAN": 4.39, "PBEsol": 4.46, "RPBE": 3.93}, "Mo interstitial": {"r²SCAN": 6.65, "PBEsol": 6.52, "RPBE": 6.16}, "Si interstitial": {"r²SCAN": 5.88, "PBEsol": 5.78, "RPBE": 5.49}}, "Mo": {"set mainly, in r²SCAN at 300 °C, by the": "Mo vacancy", "activation energy, eV": {"r²SCAN": 3.66, "PBEsol": 3.71, "RPBE": 3.33, "spread": "0.37 eV, or 10% of their mean size"}, "r²SCAN prefactor, cm²/s": 0.7, "r²SCAN activation volume, in atoms' volumes": 0.6, "log10 of D, in cm²/s": {"100 °C": {"r²SCAN": -49.6, "PBEsol": -50.2, "RPBE": -45.1, "spread": 5.1}, "300 °C": {"r²SCAN": -32.3, "PBEsol": -32.7, "RPBE": -29.4, "spread": 3.3}, "400 °C": {"r²SCAN": -27.5, "PBEsol": -27.9, "RPBE": -25.1, "spread": 2.8}}}, "Si": {"set mainly, in r²SCAN at 300 °C, by the": "Si vacancy", "activation energy, eV": {"r²SCAN": 1.8, "PBEsol": 1.77, "RPBE": 1.54, "spread": "0.26 eV, or 15% of their mean size"}, "r²SCAN prefactor, cm²/s": 0.0002, "r²SCAN activation volume, in atoms' volumes": 0.58, "log10 of D, in cm²/s": {"100 °C": {"r²SCAN": -28.0, "PBEsol": -27.6, "RPBE": -24.5, "spread": 3.5}, "300 °C": {"r²SCAN": -19.6, "PBEsol": -19.3, "RPBE": -17.3, "spread": 2.3}, "400 °C": {"r²SCAN": -17.2, "PBEsol": -17.0, "RPBE": -15.3, "spread": 1.9}}}, "whole formula units": {"set mainly, in r²SCAN at 300 °C, by the": "Mo vacancy", "activation energy, eV": {"r²SCAN": 3.66, "PBEsol": 3.71, "RPBE": 3.33, "spread": "0.37 eV, or 10% of their mean size"}, "r²SCAN prefactor, cm²/s": 1.0, "r²SCAN activation volume, in atoms' volumes": 0.6, "log10 of D, in cm²/s": {"100 °C": {"r²SCAN": -49.4, "PBEsol": -50.0, "RPBE": -44.9, "spread": 5.1}, "300 °C": {"r²SCAN": -32.1, "PBEsol": -32.5, "RPBE": -29.2, "spread": 3.3}, "400 °C": {"r²SCAN": -27.3, "PBEsol": -27.7, "RPBE": -24.9, "spread": 2.8}}}}}, "0.2 at.% more Si": {"in the basal plane": {"each carrier's activation energy at its limiting saddle, eV": {"Mo vacancy": {"r²SCAN": 5.05, "PBEsol": 5.21, "RPBE": 4.69}, "Si vacancy": {"r²SCAN": 8.33, "PBEsol": 8.27, "RPBE": 7.66}, "Mo antisite with a vacancy": {"r²SCAN": 9.52, "PBEsol": 9.29, "RPBE": 8.72}, "Si antisite with a vacancy": {"r²SCAN": 4.85, "PBEsol": 4.85, "RPBE": 4.42}, "divacancy": {"r²SCAN": 6.06, "PBEsol": 6.0, "RPBE": 5.52}, "Mo interstitial": {"r²SCAN": 7.52, "PBEsol": 7.35, "RPBE": 6.98}, "Si interstitial": {"r²SCAN": 5.25, "PBEsol": 5.22, "RPBE": 4.87}}, "Mo": {"set mainly, in r²SCAN at 300 °C, by the": "Mo vacancy", "activation energy, eV": {"r²SCAN": 5.03, "PBEsol": 4.96, "RPBE": 4.61, "spread": "0.42 eV, or 9% of their mean size"}, "r²SCAN prefactor, cm²/s": 0.04, "r²SCAN activation volume, in atoms' volumes": 1.27, "log10 of D, in cm²/s": {"100 °C": {"r²SCAN": -69.2, "PBEsol": -69.6, "RPBE": -63.6, "spread": 6.0}, "300 °C": {"r²SCAN": -45.6, "PBEsol": -46.6, "RPBE": -42.3, "spread": 4.3}, "400 °C": {"r²SCAN": -39.0, "PBEsol": -40.1, "RPBE": -36.3, "spread": 3.8}}}, "Si": {"set mainly, in r²SCAN at 300 °C, by the": "Si interstitial", "activation energy, eV": {"r²SCAN": 5.18, "PBEsol": 5.19, "RPBE": 4.69, "spread": "0.50 eV, or 10% of their mean size"}, "r²SCAN prefactor, cm²/s": 0.2, "r²SCAN activation volume, in atoms' volumes": 0.67, "log10 of D, in cm²/s": {"100 °C": {"r²SCAN": -69.9, "PBEsol": -69.9, "RPBE": -64.1, "spread": 5.8}, "300 °C": {"r²SCAN": -46.3, "PBEsol": -46.0, "RPBE": -42.8, "spread": 3.5}, "400 °C": {"r²SCAN": -39.5, "PBEsol": -39.2, "RPBE": -36.6, "spread": 2.9}}}, "whole formula units": {"set mainly, in r²SCAN at 300 °C, by the": "Si interstitial", "shares in that control, as d ln D / d ln(the carrier's rate)": {"Mo vacancy": 0.31, "Si interstitial": 0.64}, "activation energy, eV": {"r²SCAN": 5.17, "PBEsol": 5.06, "RPBE": 4.78, "spread": "0.39 eV, or 8% of their mean size"}, "r²SCAN prefactor, cm²/s": 0.3, "r²SCAN activation volume, in atoms' volumes": 0.8, "log10 of D, in cm²/s": {"100 °C": {"r²SCAN": -70.0, "PBEsol": -70.8, "RPBE": -65.0, "spread": 5.8}, "300 °C": {"r²SCAN": -46.0, "PBEsol": -46.5, "RPBE": -42.7, "spread": 3.8}, "400 °C": {"r²SCAN": -39.3, "PBEsol": -39.9, "RPBE": -36.5, "spread": 3.4}}}}, "along c": {"each carrier's activation energy at its limiting saddle, eV": {"Mo vacancy": {"r²SCAN": 2.6, "PBEsol": 2.69, "RPBE": 2.36}, "Si vacancy": {"r²SCAN": 3.57, "PBEsol": 3.46, "RPBE": 3.16}, "Mo antisite with a vacancy": {"r²SCAN": 9.07, "PBEsol": 8.97, "RPBE": 8.31}, "Si antisite with a vacancy": {"r²SCAN": 3.23, "PBEsol": 3.22, "RPBE": 2.91}, "divacancy": {"r²SCAN": 5.09, "PBEsol": 5.13, "RPBE": 4.58}, "Mo interstitial": {"r²SCAN": 7.71, "PBEsol": 7.54, "RPBE": 7.14}, "Si interstitial": {"r²SCAN": 4.11, "PBEsol": 4.09, "RPBE": 3.87}}, "Mo": {"set mainly, in r²SCAN at 300 °C, by the": "Mo vacancy", "activation energy, eV": {"r²SCAN": 2.6, "PBEsol": 2.69, "RPBE": 2.36, "spread": "0.33 eV, or 13% of their mean size"}, "r²SCAN prefactor, cm²/s": 0.001, "r²SCAN activation volume, in atoms' volumes": 0.53, "log10 of D, in cm²/s": {"100 °C": {"r²SCAN": -38.1, "PBEsol": -39.3, "RPBE": -34.9, "spread": 4.4}, "300 °C": {"r²SCAN": -25.9, "PBEsol": -26.7, "RPBE": -23.7, "spread": 3.0}, "400 °C": {"r²SCAN": -22.5, "PBEsol": -23.2, "RPBE": -20.7, "spread": 2.5}}}, "Si": {"set mainly, in r²SCAN at 300 °C, by the": "Si vacancy", "activation energy, eV": {"r²SCAN": 3.57, "PBEsol": 3.46, "RPBE": 3.16, "spread": "0.41 eV, or 12% of their mean size"}, "r²SCAN prefactor, cm²/s": 10.0, "r²SCAN activation volume, in atoms' volumes": 0.7, "log10 of D, in cm²/s": {"100 °C": {"r²SCAN": -47.1, "PBEsol": -45.7, "RPBE": -41.6, "spread": 5.5}, "300 °C": {"r²SCAN": -30.3, "PBEsol": -29.4, "RPBE": -26.7, "spread": 3.6}, "400 °C": {"r²SCAN": -25.7, "PBEsol": -24.9, "RPBE": -22.6, "spread": 3.1}}}, "whole formula units": {"set mainly, in r²SCAN at 300 °C, by the": "Si vacancy", "activation energy, eV": {"r²SCAN": 3.57, "PBEsol": 3.46, "RPBE": 3.16, "spread": "0.41 eV, or 12% of their mean size"}, "r²SCAN prefactor, cm²/s": 30.0, "r²SCAN activation volume, in atoms' volumes": 0.7, "log10 of D, in cm²/s": {"100 °C": {"r²SCAN": -46.7, "PBEsol": -45.2, "RPBE": -41.2, "spread": 5.5}, "300 °C": {"r²SCAN": -29.9, "PBEsol": -29.0, "RPBE": -26.3, "spread": 3.6}, "400 °C": {"r²SCAN": -25.2, "PBEsol": -24.4, "RPBE": -22.2, "spread": 3.0}}}}}}, "for reference, copper, calculated alike": {"set mainly, in r²SCAN at 300 °C, by the": "Cu vacancy", "activation energy, eV": {"r²SCAN": 1.96, "PBEsol": 2.07, "RPBE": 1.68, "spread": "0.39 eV, or 20% of their mean size"}, "r²SCAN prefactor, cm²/s": 0.05, "r²SCAN activation volume, in atoms' volumes": 0.83, "log10 of D, in cm²/s": {"100 °C": {"r²SCAN": -27.8, "PBEsol": -29.3, "RPBE": -24.1, "spread": 5.2}, "300 °C": {"r²SCAN": -18.6, "PBEsol": -19.5, "RPBE": -16.1, "spread": 3.4}, "400 °C": {"r²SCAN": -16.0, "PBEsol": -16.8, "RPBE": -13.9, "spread": 2.9}}}, "doubts": ["Some of these results are doubtful; see the notes after them."], "notes_on_the_results": {"doubts": ["For the Mo vacancy: The potential's search left paths untried or unsettled that might be lower in the basal plane.", "For the Si vacancy: The potential's search left paths untried or unsettled that might be lower in the basal plane.", "For the Mo antisite with a vacancy: The potential's search left paths untried or unsettled that might be lower.", "For the Si antisite with a vacancy: The potential's search left paths untried or unsettled that might be lower in the basal plane.", "For the divacancy: The potential's search left paths untried or unsettled that might be lower.", "For the Mo interstitial: The potential's search left paths untried or unsettled that might be lower."]}}